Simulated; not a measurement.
{"series": "Adsorption of the hydrides of Si, P, S and Cl on AlN(0001), with OH on three in four of the top Al atoms and H₂O on the rest", "what_changes": "the element", "about": "These values are gathered from the members' own records, and the series may have further members that aren't given here. A pair of members is compared in the methods that have both. The methods disagree on it if two put it in opposite orders, each by more than any stated margin, and it's otherwise too close to tell if one is within that margin. Signs are counted likewise. A percentage is null where the mean size is within the margin. Agreement between methods doesn't show that they're right.", "quantities": [{"quantity": "adsorption energy, in eV", "methods_and_checks": ["Plane-wave PAW DFT, with one adsorbate in a periodic slab's cell. A learned potential proposed the poses, r²SCAN+rVV10 relaxed the best, and the other functionals took its lowest structure, which they relaxed again on metals and left as it was elsewhere, so another form may be lower in them. Each value is for the lowest structure found in which the adsorbate stays whole, counted from the clean slab and the free adsorbate, and is negative for binding. A member that reacted in every start, or in effect in its lowest structure, is missing. Reactions weren't searched for and no barrier was calculated, so a member with no remark on a lower product may be only metastable too. Members can also differ in their cell, as each one's coverage shows, and unlike surfaces in their slab's thickness and in how fully they're ended."], "members": [{"member": "SiH4", "note": "1.0 per nm²; no bond to the surface; counted from a metastable form of the clean slab; its class is unchecked against measurements", "r²SCAN+rVV10": -0.22, "rev-vdW-DF2": -0.19, "RPBE-D3": -0.21, "HSE06-D3": -0.26, "ωB97M-V": -0.24}, {"member": "PH3", "note": "1.0 per nm²; no bond to the surface; counted from a metastable form of the clean slab; its class is unchecked against measurements", "r²SCAN+rVV10": -0.24, "rev-vdW-DF2": -0.23, "RPBE-D3": -0.2, "HSE06-D3": -0.29, "ωB97M-V": -0.23}, {"member": "H2S", "note": "1.0 per nm²; hydrogen-bonded; counted from a metastable form of the clean slab; its class is unchecked against measurements", "r²SCAN+rVV10": -0.31, "rev-vdW-DF2": -0.3, "RPBE-D3": -0.28, "HSE06-D3": -0.35, "ωB97M-V": -0.26}, {"member": "HCl", "note": "1.0 per nm²; hydrogen-bonded; counted from a metastable form of the clean slab; the search also met a lower product of a reaction, at -0.96 eV in r²SCAN+rVV10; its class is unchecked against measurements", "r²SCAN+rVV10": -0.22, "rev-vdW-DF2": -0.19, "RPBE-D3": -0.19, "HSE06-D3": -0.21, "ωB97M-V": -0.17}], "agreement": {"margin": 0.05, "all methods": {"on_each_member's_sign": {"agree": 4, "disagree": 0}, "on_each_pair's_order": {"agree": 1, "disagree": 0, "too_close_to_tell": 5}}, "rev-vdW-DF2 against r²SCAN+rVV10": {"on_each_member's_sign": {"agree": 4, "disagree": 0}, "on_each_pair's_order": {"agree": 3, "disagree": 0, "too_close_to_tell": 3}, "mean_difference": 0.02, "mean_absolute_difference_as_percent_of_the_mean_size": 8.1, "mean_absolute_difference_in_changes_between_members_as_percent_of_their_mean_size": null}, "RPBE-D3 against r²SCAN+rVV10": {"on_each_member's_sign": {"agree": 4, "disagree": 0}, "on_each_pair's_order": {"agree": 3, "disagree": 0, "too_close_to_tell": 3}, "mean_difference": 0.0275, "mean_absolute_difference_as_percent_of_the_mean_size": 11.1, "mean_absolute_difference_in_changes_between_members_as_percent_of_their_mean_size": null}, "HSE06-D3 against r²SCAN+rVV10": {"on_each_member's_sign": {"agree": 4, "disagree": 0}, "on_each_pair's_order": {"agree": 3, "disagree": 0, "too_close_to_tell": 3}, "mean_difference": -0.03, "mean_absolute_difference_as_percent_of_the_mean_size": 14.1, "mean_absolute_difference_in_changes_between_members_as_percent_of_their_mean_size": null}, "ωB97M-V against r²SCAN+rVV10": {"on_each_member's_sign": {"agree": 4, "disagree": 0}, "on_each_pair's_order": {"agree": 1, "disagree": 0, "too_close_to_tell": 5}, "mean_difference": 0.0225, "mean_absolute_difference_as_percent_of_the_mean_size": 13.1, "mean_absolute_difference_in_changes_between_members_as_percent_of_their_mean_size": null}}}]}